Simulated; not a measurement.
{"formula": "BaLaF6", "space_group": "P-1", "property": "effective masses", "method": {"name": "r²SCAN without spin–orbit coupling or phonons, as the bare bands' conductivity masses, averaged over each edge's carriers at 300 K", "program": "The DFT code and BoltzTraP2 26.3.1"}, "notes": ["A carrier's mass is the harmonic mean over directions.", "The distance to the next band is the least at one k-point, among the states within 0.1 eV of the edge.", "A density-of-states mass is that of one band with both spins which would hold as many carriers.", "The moments are held in their order, which a real crystal may have lost at 300 K. Another order, even of nearly the same energy, can halve or double a heavy mass.", "Values are capped at 50 mₑ. A heavier mass is only rough, and the interpolation's noise can make it far too light.", "Coordinates of k are in the reciprocal axes of the conventional cell.", "The remaining notes are on the crystal's structure and ground state.", "Where the moments lie on non-metals, the gap in r²SCAN can be far narrower than a hybrid functional's.", "r²SCAN can choose the wrong magnetic order, or give one to a crystal that really has none."], "caution": "Some of these results are doubtful; see the notes after them.", "structure": {"cell": {"a": 7.652, "b": 8.663, "c": 8.643, "alpha": 104.46, "beta": 111.3, "gamma": 92.99}, "sites": [["Ba", "2i", 0.1729, 0.4302, 0.236], ["Ba", "2i", 0.3012, 0.3194, 0.7606], ["La", "2i", 0.2194, 0.9057, 0.249], ["La", "2i", 0.3436, 0.7997, 0.7664], ["F", "1a", 0, 0, 0], ["F", "1f", 0.5, 0, 0.5], ["F", "2i", 0.0382, 0.3322, 0.8906], ["F", "2i", 0.1187, 0.1576, 0.4102], ["F", "2i", -0.0993, -0.0141, 0.2874], ["F", "2i", 0.1305, 0.5569, 0.68], ["F", "2i", 0.1969, 0.7736, 0.4648], ["F", "2i", 0.1388, 0.8071, 0.9321], ["F", "2i", 0.4194, 0.5116, 0.5687], ["F", "2i", 0.3526, 0.1705, 0.2479], ["F", "2i", 0.4878, 0.0788, 0.873], ["F", "2i", 0.3544, 0.6748, 0.2109], ["F", "2i", 0.4803, 0.3792, 0.0947]], "relaxed_in": "r²SCAN", "starting_structure": "a guess, made by putting other elements into another crystal's structure, and relaxing or resizing it with learned potentials"}, "values": {"electron_mass_mₑ": "over 50", "electron_masses_by_direction_mₑ": {"at 12° from [111]": "over 50", "at 18° from a": "over 50", "at 7° from [1−11]": "over 50"}, "electron_density_of_states_mass_mₑ": 16, "effective_density_of_conduction_states_at_300_K_per_cm3": 1.6e+21, "conduction_bottom_at": "zone-boundary point k = (0.5, 0.5, −0.5)", "distance_to_the_next_conduction_band_of_its_spin_eV": 0.0, "distance_to_the_conduction_bottom_of_the_other_spin_eV": "over 5", "hole_mass_mₑ": 12, "hole_masses_by_direction_mₑ": {"at 2° from [011]": 5.0, "at 25° from a": 26, "at 10° from [1−11]": "over 50"}, "hole_density_of_states_mass_mₑ": 9.0, "effective_density_of_valence_states_at_300_K_per_cm3": 6.8e+20, "valence_top_at": "zone-boundary point k = (0, 0.5, 0)", "distance_to_the_next_valence_band_of_its_spin_eV": 0.01, "distance_to_the_valence_top_of_the_other_spin_eV": 0.05}, "ground_state": {"method": "r²SCAN", "program": "dft", "energy_above_hull_meV_per_atom": 65, "magnetic_order": "ferromagnetic", "kind_of_order_is_decided_in_this_method": false}, "notes_on_the_results": {"notes": ["Electrons, whose edge lies at the zone-boundary point k = (0.5, 0.5, −0.5): 55 mₑ at 12° from [111], 80 at 18° from a and 200 at 7° from [1−11], with a harmonic mean of 84. Their density-of-states mass, that of one band with both spins which would hold as many carriers as all their valleys do, is 16.0 mₑ. At the edge's own wavevector, the next band of its spin lies 0.02 eV higher. Among the states within 0.1 eV of the edge, that vertical distance falls to zero. The other spin's edge lies about 5.81 eV higher.", "Holes, whose edge lies at the zone-boundary point k = (0, 0.5, 0): 5.04 mₑ at 2° from [011], 26.2 at 25° from a and 68 at 10° from [1−11], with a harmonic mean of 12.0. Their density-of-states mass, that of one band with both spins which would hold as many carriers as all their valleys do, is 8.98 mₑ. At the edge's own wavevector, the next band of its spin lies 0.10 eV lower. Among the states within 0.1 eV of the edge, that vertical distance falls to about 0.01 eV. The other spin's edge lies about 0.05 eV lower.", "HSE06 puts the conduction bottom at zone-boundary point k = (0.5, −0.5, 0), so the electrons' masses may differ from these.", "HSE06 puts the valence top at zone-boundary point k = (0.5, −0.5, 0), so the holes' masses may differ from these.", "The gap of these bands, 1.41 eV, is well under HSE06's, 2.82, so their edges may be other states than the real ones, or have other shapes.", "The remaining notes are on the crystal's structure and ground state.", "The crystal's relaxation moved far from the starting structure.", "The magnetic order is undecided, since the lowest states are too close to rank with confidence."], "on_the_method": {"known_error": "We have no test on magnets or on bands as narrow as its electrons' and holes', whose masses depend strongly on the functional, and whose real carriers often hop as small polarons."}}, "run_times": {"this_property": ["r²SCAN single point with band energies, 9 runs (32 atoms, 128 k-points, spin-polarised): from 52 s (bands at 7 k-points) to 2.3 min (bands at 160 k-points) on 16 vCPUs (AMD EPYC), summing to 15 min.", "BoltzTraP2, band interpolation and Boltzmann transport (32 atoms, 36 bands, 335 irreducible k-points): 16 s on 4 vCPUs (Intel Xeon).", "Together these used 4.1 vCPU-hours."]}}